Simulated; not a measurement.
{"series": "Thermal ALD from MoCl4 and (CH3)2NNH2", "what_changes": "the film or its face", "about": "These values are gathered from the members' own records, and the series may have further members that aren't given here. A pair of members is compared in the methods that have both. The methods disagree on it if two put it in opposite orders, each by more than any stated margin, and it's otherwise too close to tell if one is within that margin. Signs are counted likewise. A percentage is null where the mean size is within the margin. Agreement between methods doesn't show that they're right.", "quantities": [{"quantity": "the width of the film's window of self-limited growth up to 400 °C, in K (25 for each temperature in it)", "methods_and_checks": ["Our own mean-field simulations of thermal ALD on one face of the film, every 25 °C from 50 to 650 °C, with rate constants from plane-wave DFT: rev-vdW-DF2's structures and vibrations, and each functional's single points. Doses are 10 Pa of the precursor for 2 s and 100 Pa of each co-reactant for 10 s. optB88-vdW is close kin to rev-vdW-DF2, and RPBE has no dispersion, which can give a molecule a false barrier to landing. The model has only the film's own surface and buries free carbon only where a quantity says so, so it can miss the decomposition that ends a real window. It assumes that by-products never return, so that an uphill cycle can run, that a dose of Si or B limits itself, and that just one layer of a compound film can react in a cycle, and mixes freely. It also assumes that H and a co-reactant's own species don't crowd the precursor's, though in DFT's layers they do. Many windows rest on that, so a note gives rev-vdW-DF2's value with shared crowding where it differs. Each cycle has its own list of steps, whose choice can change a carbon-bearing precursor's growth hundreds of times, and decide whether there is any. A full layer can jam, since a step's products need their whole size in it, which can give a false lack of growth. Growth can be very sensitive to those sizes: making one residue 7% smaller cut one cycle's a hundredfold, and giving fragments that differ only in H their own sizes, in place of one, moved some onsets by over 200 K, in several functionals alike. Growth counts as the film's where it's near its composition, the precursor doesn't go on depositing with its residues, and no one foreign solid stays favoured, with over one atom a nm² of its foreign elements on the face, through all the doses (in unlimited growth, the precursor's) of the last cycle, or of most of the last ones where they swing. One usually is after some dose, so a real film may be impure. Growth doesn't count as self-limited where a longer dose of the precursor, or of a co-reactant with Al or Zn, was found to raise the deposit steeply, to several layers. All four functionals put every checked deposition from a halide, a carbonyl or RuO4 too far uphill, by about half of its enthalpy's mean size, so a lack of growth, or etching, may be false even where they agree. This model missed our pass mark against published processes (70% of each outcome right, and temperatures within 50 K, better than guessing their median and 75% in order). So did an earlier version, whose cases guided its changes. It ran at its own doses, on flat faces, and is fitted to no case, but wasn't built blind to any. Growth counted, self-limited or not, at any temperature that the paper tried, unless one foreign solid stayed favoured. The figures are rev-vdW-DF2's. Its new cases are too few for a pass. Of 6 processes that grew the metal, it grew it in 3, but all of those are just old cases with one more dose. In 6 that grew an oxide or a nitride, it grew no metal, but nothing else either. For 7 precursors, its temperatures of decomposition were a mean 219 K from the published ones (42% of the absolute temperature; +162 K with its sign), or 120 K (23%; +40 K) if their carbon can become graphite, against 85 K for guessing their median. Many of the published ones are only upper bounds, and one is disputed. On the old cases, which are no test of the changes, it grew the metal in 19 of the 24 that did (RPBE in 4, and rev-vdW-DF2 in 2 if every adsorbate crowds every other), and wrongly in 3 of the 11 that didn't. It was off by 78 K (16%; +58 K) in 18 lowest reported temperatures of growth, against 47 K for guessing, and by 267 K (50%; +255 K) in 8 of decomposition, or 126 K (24%; +37 K) with graphite, against 86 K. Temperatures outside 50 to 650 °C count as those ends, and without graphite 9 of the 15 precursors didn't decompose below 650 °C. Most of the processes that grew the metal burn the ligands of Ru, Rh or Ir, and none confirms the model's growth from a chloride, or of a silicide or an aluminide. The model also missed our pass mark on published processes for Co, Cu, Ni, Pt, W and four nitrides, with no silicide or aluminide among them. They were listed beforehand, but the model was then changed after runs on closely related cycles, and a few weren't calculated. In rev-vdW-DF2 it grew the metal in 13 of 15 that did (7 if every adsorbate crowds every other, and 4 in RPBE), though two of those were only a Cu precursor's own decomposition. The count stayed at 13 until more of nitrogen's steps were added, which made it 14, but that came after these results had been seen, so the gain is no test. It grew the metal in just 2 of 12 more that had been set aside as poorer tests. It grew a conducting nitride in 2 of 10 that did, and only from 450 °C. Of 28 that gave an oxide, another nitride or nothing, it wrongly grew the conductor in 11 (4 with that crowding), and nothing in 14. With O₂ or O₃ as the only co-reactant, all 12 processes of Co, Cu, Ni and W really gave oxides, but it gave the metal in 7. It was off by a mean 122 K (23% of the absolute temperature; +89 K with its sign) in 11 lowest reported temperatures of growth, most of all on the nitrides, against 79 K for guessing their median. In 11 temperatures of decomposition, many only bounds and none on Cu or Ni, it was off by 264 K (51%; +264 K), or 135 K (26%; +84 K) with graphite, against 66 K. Those figures count as 650 °C the 2 that didn't grow below that, and the 7 that didn't decompose (1 with graphite)."], "members": [{"member": "Mo(110)", "note": "Up to 400 °C the film is etched as MoCl3 in only some functionals (375 to 400 °C in RPBE), so that may be their error. At 375 °C that gas's vapour pressure is about 1e-4 Pa in rev-vdW-DF2, 1e-5 Pa in r²SCAN+rVV10, 1e-5 Pa in optB88-vdW and 1e8 Pa in RPBE.", "rev-vdW-DF2": 0.0, "r²SCAN+rVV10": 0.0, "optB88-vdW": 0.0, "RPBE": 0.0}, {"member": "β-Mo₂N(001)", "note": "On a nitride the model has only some of the states through which a real cycle may run, and the metal has to lose its halogens and organic ligands before it joins the film. That can decide the outcome, so a lack of growth may be false.", "rev-vdW-DF2": 0.0, "r²SCAN+rVV10": 0.0, "optB88-vdW": 0.0, "RPBE": 0.0}], "agreement": {"margin": 25.0, "all methods but RPBE": {"on_each_member's_sign": {"agree": 0, "disagree": 0, "too_close_to_tell": 2}, "on_each_pair's_order": {"agree": 0, "disagree": 0, "too_close_to_tell": 1}}, "all methods": {"on_each_member's_sign": {"agree": 0, "disagree": 0, "too_close_to_tell": 2}, "on_each_pair's_order": {"agree": 0, "disagree": 0, "too_close_to_tell": 1}}, "r²SCAN+rVV10 against rev-vdW-DF2": {"on_each_member's_sign": {"agree": 0, "disagree": 0, "too_close_to_tell": 2}, "on_each_pair's_order": {"agree": 0, "disagree": 0, "too_close_to_tell": 1}, "mean_difference": 0.0, "mean_absolute_difference_as_percent_of_the_mean_size": null, "mean_absolute_difference_in_changes_between_members_as_percent_of_their_mean_size": null}, "optB88-vdW against rev-vdW-DF2": {"on_each_member's_sign": {"agree": 0, "disagree": 0, "too_close_to_tell": 2}, "on_each_pair's_order": {"agree": 0, "disagree": 0, "too_close_to_tell": 1}, "mean_difference": 0.0, "mean_absolute_difference_as_percent_of_the_mean_size": null, "mean_absolute_difference_in_changes_between_members_as_percent_of_their_mean_size": null}, "RPBE against rev-vdW-DF2": {"on_each_member's_sign": {"agree": 0, "disagree": 0, "too_close_to_tell": 2}, "on_each_pair's_order": {"agree": 0, "disagree": 0, "too_close_to_tell": 1}, "mean_difference": 0.0, "mean_absolute_difference_as_percent_of_the_mean_size": null, "mean_absolute_difference_in_changes_between_members_as_percent_of_their_mean_size": null}}}]}